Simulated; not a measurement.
{"material": "P4/nmm LaOBr(001) on I4₁/a BaWO₄(001)", "family": "junctions of semiconductors and insulators", "design": {"substrate": "BaWO4", "film": "LaOBr", "fit": 1}, "method": "One abrupt interface between two stoichiometric slabs in vacuum, at 0 K, with the film strained to the substrate. Indices are on the axes of each space group's standard setting. Each crystal was relaxed beforehand in r²SCAN+rVV10 in VASP. The learned potential PET-MAD ranked its faces and endings, and with D3 chose the arrangement, and but for magnetic metals and some other magnets set the film's thinning and inner displacements and each slab's far face, which DFT holds as they are. r²SCAN+rVV10 in our DFT code (PAW, 480 eV, dipole correction) relaxed up to 6 Å on each side of the interface, and the same atoms of each slab alone, for up to three pairs of endings. The values are those of the pair with the highest work of separation less the cost of its two cuts, which is the potential's less what the bare slabs gain in DFT. Band edges are those of the unstrained bulk crystals in HSE06, plus any spin–orbit shift from r²SCAN in VASP, lined up by the atoms' potentials in each slab's middle, and followed to the interface along any field there.", "check_against_measurements": {"summary": "The valence offsets were compared with published measurements on 103 pairs, whatever face was measured, and the conduction offsets on 40, many of them derived from measured gaps. They were 0.91 and 0.93 eV off (root mean square). Half of the valence offsets were within 0.38 eV, but 19 missed by over 1 eV, and the worst by 3.9 eV. Sorted afterwards, those with a face that is said to be made neutral by a partly filled plane, or with a warning of a field, did no better than predicting no change, and those with a gap of over 6 eV were about 1.2 eV off. The work and the dipole are unchecked. About a fifth of the library was added after this comparison: most of its magnets, ordered alloys and semimetals, every crystal of over 24 atoms, and those with Pr, Nd or a noble gas.", "properties": {"valence offset": {"bar": "missed, with a mean error in a change of 0.92 eV, against a bar of 0.35 and 1.76 for predicting no change", "least_change_taken_as_resolved": "0.95 eV"}, "conduction offset": {"bar": "missed, with a mean error in a change of 0.70 eV, against a bar of 0.35 and 1.42 for predicting no change", "least_change_taken_as_resolved": "0.95 eV"}}}, "known_limit": "Our DFT code often warns that a k-mesh, which is shifted off Γ, lacks the crystal's symmetry. For 107 bulk crystals with that warning, the HSE06 gaps were within 0.1 eV of VASP's. Its effect on the slabs is untested.", "warnings": ["Nothing tests how far the two crystals would react in time, or whether this interface could be grown. Other faces, endings or oxygen contents can give very different values."], "substrate": {"formula": "BaWO4", "space_group": "I4_1/a", "lattice_lengths_A": [5.609, 5.609, 12.56], "face": "(001)", "cells_in_the_ending": 1, "outer_planes_before_relaxing": "O₂, BaW at 1.0 Å, O₂ at 2.0 Å", "on_the_relaxed_bare_face": "each element's outermost atom lies at a depth of 0.0 Å for O, 0.9 Å for Ba and 1.0 Å for W", "hse06_gap_eV": 6.22, "r2scan_rvv10_gap_without_spin_orbit_coupling_eV": 5.19, "spin_orbit_coupling_included": true, "bare_ionisation_energy_eV": 8.03, "bare_electron_affinity_eV": 1.81}, "film": {"formula": "LaOBr", "space_group": "P4/nmm", "lattice_lengths_A": [4.143, 4.143, 7.401], "face": "(001)", "cells_in_the_ending": 1, "outer_planes_before_relaxing": "Br, La at 1.5 Å, O₂ at 2.7 Å", "on_the_relaxed_bare_face": "each element's outermost atom lies at a depth of 0.0 Å for Br, 1.7 Å for La and 2.9 Å for O", "note": "The lattice lengths are the unstrained crystal's, and the bare levels the strained film's.", "hse06_gap_eV": 5.02, "r2scan_rvv10_gap_without_spin_orbit_coupling_eV": 4.18, "spin_orbit_coupling_included": true, "bare_ionisation_energy_eV": 7.53, "bare_electron_affinity_eV": 2.51}, "fit": "2 cells of LaOBr(001) on 1 of BaWO₄(001), with [1-10] along [100], in 31.5 Å² and 72 atoms; the film is strained by −4.3% and −4.3% in the plane and +7.2% along its normal", "values": {"valence_offset_eV": 0.74, "conduction_offset_eV": -0.45, "work_of_separation_J_per_m2": 0.42, "shortest_distance_across_A": 3.08, "interface_dipole_eV": 0.24, "alignment": "straddling (type I), with the lower conduction edge in LaOBr and the higher valence edge in LaOBr"}, "standard_errors": {}, "definitions": {"valence_offset_eV": "The film's valence edge less the substrate's.", "conduction_offset_eV": "The film's conduction edge less the substrate's.", "work_of_separation_J_per_m2": "The energy to part the interface into two relaxed slabs, with the film still strained.", "shortest_distance_across_A": "The shortest distance between an atom of the substrate and one of the film.", "interface_dipole_eV": "How far joining raises the film's levels against the substrate's, from where a common vacuum level puts them."}, "search": ["the learned potential PET-MAD, with D3's dispersion, relaxed 32 placings, and has a work of separation of 0.49 J/m² for this one", "BaWO₄ ends, before relaxing and in one cell of its face, in O₂, BaW at 1.0 Å, O₂ at 2.0 Å", "LaOBr ends, before relaxing and in one cell of its face, in Br, La at 1.5 Å, O₂ at 2.7 Å"], "other_endings": [], "bonding": "shortest distance across 3.08 Å (Br–O, the film's atom first); contacts within 1.17 times their covalent radii and 0.7 Å of both atoms' shortest: Br–Ba 6.4 per nm² at 3.46–3.47 Å", "structure": {"cell_A": [[5.609, 0.0, 0.0], [0.0, 5.609, 0.0], [0.0, 0.0, 56.0]], "symbols": "O O Ba W O O O O Ba W O O O O Ba W O O O O Ba W O O O O Ba W O O O O Ba W O O Br La O O La Br Br La O O La Br Br La O O La Br Br La O O La Br Br La O O La Br Br La O O La Br", "substrate_atoms": 36, "positions_from_the_learned_potential_A": [[1.21, 3.6, 7.44], [4.38, 2.01, 7.44], [2.81, 5.61, 8.36], [5.61, 2.8, 8.44], [4.8, 4.11, 9.39], [0.81, 1.49, 9.38], [3.53, 1.51, 10.51], [2.08, 4.1, 10.51], [0.0, 0.0, 11.5], [2.81, 2.8, 11.5], [1.51, 2.09, 12.5], [4.1, 3.52, 12.5], [4.1, 0.72, 13.64], [1.51, 4.89, 13.64], [0.0, 2.8, 14.64], [2.8, 0.0, 14.64], [2.09, 1.3, 15.64], [3.52, 4.31, 15.64], [0.72, 4.31, 16.78], [4.89, 1.3, 16.78], [2.8, 2.8, 17.78], [0.0, 0.0, 17.78], [4.31, 4.89, 18.78], [1.3, 0.72, 18.78], [1.3, 3.52, 19.92], [4.31, 2.09, 19.92], [2.81, 5.61, 20.91], [0.0, 2.8, 20.91], [4.88, 4.1, 21.9], [0.74, 1.5, 21.9], [3.65, 1.56, 23.03], [1.97, 4.05, 23.03], [0.01, 5.61, 24.02], [2.81, 2.8, 24.01], [1.65, 1.92, 25.01], [3.98, 3.68, 25.02], [1.42, 1.39, 48.56], [4.22, 1.4, 46.9], [2.82, 2.8, 45.63], [2.82, 5.6, 45.64], [1.41, 1.4, 44.36], [4.22, 1.39, 42.78], [1.41, 1.39, 40.54], [4.22, 1.4, 38.96], [2.81, 2.8, 37.69], [2.82, 5.6, 37.69], [1.41, 1.39, 36.42], [4.22, 1.39, 34.84], [1.41, 1.39, 32.6], [4.22, 1.39, 31.02], [2.82, 2.8, 29.74], [2.82, 5.6, 29.75], [1.42, 1.41, 28.47], [4.26, 1.3, 26.92], [4.22, 4.2, 48.56], [1.42, 4.2, 46.9], [0.02, 5.6, 45.63], [0.02, 2.8, 45.64], [4.22, 4.2, 44.36], [1.41, 4.2, 42.78], [4.22, 4.2, 40.54], [1.41, 4.2, 38.96], [0.01, 5.6, 37.69], [0.01, 2.8, 37.69], [4.22, 4.2, 36.42], [1.41, 4.2, 34.84], [4.22, 4.2, 32.6], [1.41, 4.2, 31.02], [0.01, 5.6, 29.75], [0.01, 2.8, 29.74], [4.21, 4.19, 28.47], [1.37, 4.3, 26.92]], "relaxed_positions_A": [[1.21, 3.6, 7.44], [4.38, 2.01, 7.44], [2.81, 5.61, 8.36], [5.61, 2.8, 8.44], [4.8, 4.11, 9.39], [0.81, 1.49, 9.38], [3.53, 1.51, 10.51], [2.08, 4.1, 10.51], [0.0, 0.0, 11.5], [2.81, 2.8, 11.5], [1.51, 2.09, 12.5], [4.1, 3.52, 12.5], [4.1, 0.72, 13.64], [1.51, 4.89, 13.64], [0.0, 2.8, 14.64], [2.8, 0.0, 14.64], [2.09, 1.3, 15.64], [3.52, 4.31, 15.64], [0.72, 4.31, 16.78], [4.89, 1.3, 16.78], [2.8, 2.8, 17.78], [0.0, 0.0, 17.78], [4.31, 4.89, 18.78], [1.3, 0.72, 18.78], [1.3, 3.52, 19.92], [4.31, 2.09, 19.92], [2.81, 5.61, 20.91], [0.0, 2.8, 20.92], [4.87, 4.1, 21.9], [0.74, 1.51, 21.9], [3.66, 1.56, 22.99], [1.96, 4.05, 23.0], [0.0, 5.61, 24.02], [2.81, 2.8, 23.97], [1.65, 1.92, 24.98], [3.98, 3.68, 24.98], [1.41, 1.4, 48.6], [4.22, 1.4, 46.94], [2.82, 2.8, 45.67], [2.82, 5.61, 45.67], [1.41, 1.4, 44.39], [4.22, 1.4, 42.81], [1.41, 1.4, 40.57], [4.22, 1.4, 38.99], [2.81, 2.8, 37.72], [2.81, 5.61, 37.72], [1.41, 1.4, 36.46], [4.22, 1.4, 34.87], [1.41, 1.4, 32.64], [4.22, 1.39, 31.04], [2.81, 2.8, 29.76], [2.81, 5.6, 29.77], [1.41, 1.4, 28.49], [4.26, 1.3, 26.93], [4.22, 4.2, 48.6], [1.41, 4.21, 46.94], [0.01, 5.61, 45.67], [0.01, 2.8, 45.67], [4.22, 4.2, 44.39], [1.41, 4.2, 42.81], [4.22, 4.2, 40.57], [1.41, 4.2, 38.99], [0.01, 5.6, 37.72], [0.01, 2.8, 37.72], [4.21, 4.2, 36.46], [1.41, 4.2, 34.87], [4.22, 4.2, 32.64], [1.41, 4.2, 31.04], [0.01, 5.6, 29.77], [0.01, 2.8, 29.76], [4.21, 4.19, 28.49], [1.37, 4.3, 26.93]], "largest_force_eV_per_A": 0.034}, "notes_on_the_results": {"warnings": ["In the slab of LaOBr, the elements' potentials have shifted from the bulk's by amounts that differ by 0.35 eV, and their mean places its edges."]}, "run_times": ["structure search with the learned potential PET-MAD and D3 (72 atoms): 171 s on 16 vCPUs (AMD EPYC).", "r²SCAN+rVV10 potentials and edges of a bulk crystal in our DFT code, 2 runs (6 to 12 atoms): 6 to 14 s each on 16 vCPUs (AMD EPYC, Intel Xeon).", "HSE06 band edges of a bulk crystal in our DFT code, 2 runs (6 to 12 atoms): 6 to 25 s each on 16 vCPUs (AMD EPYC, Intel Xeon).", "r²SCAN+rVV10 relaxation of a slab in our DFT code, 3 runs (36 to 72 atoms): 51 to 218 s each on 16 vCPUs (Intel Xeon).", "r²SCAN+rVV10 single point of a slab in our DFT code, 3 runs (36 to 72 atoms): 16 to 94 s each on 16 vCPUs (Intel Xeon)."]}